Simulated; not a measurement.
{"series": "Reactions with CH3CH2OH in the gas: protolysis, by its H–CH3CH2O, at a precursor's H", "what_changes": "the precursor, which may be a fragment of one or the product of its earlier exchanges, and may never have been made", "about": "These values are gathered from the members' own records, and the series may have further members that aren't given here. A pair of members is compared in the methods that have both. The methods disagree on it if two put it in opposite orders, each by more than any stated margin, and it's otherwise too close to tell if one is within that margin. Signs are counted likewise. A percentage is null where the mean size is within the margin. Agreement between methods doesn't show that they're right.", "quantities": [{"quantity": "the reaction's enthalpy at 298 K, in kJ/mol", "methods_and_checks": ["Single points in def2-TZVPD in PySCF, on ωB97X-D3(BJ) structures (or in a few cases ωB97X-V's) that the learned potential OrbMol-v2 proposed, with harmonic thermal terms. Each is one reaction of free molecules in the gas, which was listed by rule, and the pair may react faster in another way. Against measurements on small molecules, ωB97M-V missed three of our five marks. Its reaction enthalpies are off by 7 kJ/mol on average (8%) in 27 cases with no transition metal, which passed, and by 20 (24%) in 14 with one, which missed. Its 16 rates of abstraction are off threefold on average, which passed. Its 12 other rates are off twentyfold, and their changes between like cases by 106%, which missed. The worst are its only two of transition metals: Ti(NMe2)4 with NH3 is ten million times too slow, for no known reason, and Fe(CO)4 with H2, which changes spin, 20,000 times too fast. Its 20 activation energies are off by 7 kJ/mol (42%), which missed. In that order CCSD(T), which lacks that Ti case, is off by 6%, 16%, elevenfold, eightfold and 21%. Four more cases have no calculated rate. Nearly all the rates are of silanes and germanes, and none is of Mo, W, Ru, Rh or Ir, nor of an exchange between centres, a silylation, an addition to an oxo or a transfer of O."], "members": [{"member": "AlH(CH3)2 + CH3CH2OH → Al(CH3CH2O)(CH3)2 + H2", "note": "Its own record has doubts.", "ωB97M-V": -132.7, "PW6B95-D3(BJ)": -133.0, "PBE0-D3(BJ)": -126.3, "r²SCAN-D4": -140.0}, {"member": "GeH4 + CH3CH2OH → GeH3OCH2CH3 + H2", "ωB97M-V": -12.6, "PW6B95-D3(BJ)": -13.0, "PBE0-D3(BJ)": -7.4, "r²SCAN-D4": -17.1}, {"member": "MoH2Cp2 + CH3CH2OH → MoH(CH3CH2O)Cp2 + H2 (Cp is cyclopentadienyl, C5H5)", "ωB97M-V": 27.1, "PW6B95-D3(BJ)": 22.5, "PBE0-D3(BJ)": 32.2, "r²SCAN-D4": 10.1}, {"member": "RhH(CO)4 + CH3CH2OH → Rh(CH3CH2O)(CO)4 + H2", "ωB97M-V": 100.0, "PW6B95-D3(BJ)": 95.8, "PBE0-D3(BJ)": 108.4, "r²SCAN-D4": 89.9}, {"member": "SiH(CH3)3 + CH3CH2OH → Si(CH3)3(OCH2CH3) + H2", "ωB97M-V": -99.3, "PW6B95-D3(BJ)": -96.3, "PBE0-D3(BJ)": -90.4, "r²SCAN-D4": -102.5}, {"member": "SiH2Cl2 + CH3CH2OH → SiHCl2OCH2CH3 + H2", "ωB97M-V": -111.3, "PW6B95-D3(BJ)": -109.6, "PBE0-D3(BJ)": -103.2, "r²SCAN-D4": -115.6}, {"member": "SiH2I2 + CH3CH2OH → SiHI2OCH2CH3 + H2", "ωB97M-V": -103.9, "PW6B95-D3(BJ)": -102.8, "PBE0-D3(BJ)": -95.9, "r²SCAN-D4": -107.8}, {"member": "SiH3N(CH3)2 + CH3CH2OH → SiH2(N(CH3)2)(OCH2CH3) + H2", "ωB97M-V": -106.3, "PW6B95-D3(BJ)": -104.9, "PBE0-D3(BJ)": -98.1, "r²SCAN-D4": -108.9}, {"member": "SiHCl3 + CH3CH2OH → SiCl3OCH2CH3 + H2", "ωB97M-V": -108.5, "PW6B95-D3(BJ)": -106.1, "PBE0-D3(BJ)": -99.9, "r²SCAN-D4": -112.6}, {"member": "TaH3Cp2 + CH3CH2OH → TaH2(CH3CH2O)Cp2 + H2 (Cp is cyclopentadienyl, C5H5)", "ωB97M-V": -19.6, "PW6B95-D3(BJ)": -22.9, "PBE0-D3(BJ)": -12.4, "r²SCAN-D4": -31.1}, {"member": "WH2Cp2 + CH3CH2OH → WH(CH3CH2O)Cp2 + H2 (Cp is cyclopentadienyl, C5H5)", "ωB97M-V": 13.2, "PW6B95-D3(BJ)": 10.2, "PBE0-D3(BJ)": 19.4, "r²SCAN-D4": -0.3}], "agreement": {"margin": 4.0, "all methods": {"on_each_member's_sign": {"agree": 10, "disagree": 0, "too_close_to_tell": 1}, "on_each_pair's_order": {"agree": 51, "disagree": 0, "too_close_to_tell": 4}}, "PW6B95-D3(BJ) against ωB97M-V": {"on_each_member's_sign": {"agree": 11, "disagree": 0}, "on_each_pair's_order": {"agree": 51, "disagree": 0, "too_close_to_tell": 4}, "mean_difference": -0.564, "mean_absolute_difference_as_percent_of_the_mean_size": 3.0, "mean_absolute_difference_in_changes_between_members_as_percent_of_their_mean_size": 3.8}, "PBE0-D3(BJ) against ωB97M-V": {"on_each_member's_sign": {"agree": 11, "disagree": 0}, "on_each_pair's_order": {"agree": 51, "disagree": 0, "too_close_to_tell": 4}, "mean_difference": 7.3, "mean_absolute_difference_as_percent_of_the_mean_size": 9.6, "mean_absolute_difference_in_changes_between_members_as_percent_of_their_mean_size": 1.9}, "r²SCAN-D4 against ωB97M-V": {"on_each_member's_sign": {"agree": 10, "disagree": 0, "too_close_to_tell": 1}, "on_each_pair's_order": {"agree": 52, "disagree": 0, "too_close_to_tell": 3}, "mean_difference": -7.45, "mean_absolute_difference_as_percent_of_the_mean_size": 9.8, "mean_absolute_difference_in_changes_between_members_as_percent_of_their_mean_size": 6.4}}}, {"quantity": "the enthalpy of the fastest path's highest saddle over the free reactants at 298 K, in kJ/mol", "methods_and_checks": ["Single points in def2-TZVPD in PySCF, on ωB97X-D3(BJ) structures (or in a few cases ωB97X-V's) that the learned potential OrbMol-v2 proposed, with harmonic thermal terms. Each is one reaction of free molecules in the gas, which was listed by rule, and the pair may react faster in another way. Against measurements on small molecules, ωB97M-V missed three of our five marks. Its reaction enthalpies are off by 7 kJ/mol on average (8%) in 27 cases with no transition metal, which passed, and by 20 (24%) in 14 with one, which missed. Its 16 rates of abstraction are off threefold on average, which passed. Its 12 other rates are off twentyfold, and their changes between like cases by 106%, which missed. The worst are its only two of transition metals: Ti(NMe2)4 with NH3 is ten million times too slow, for no known reason, and Fe(CO)4 with H2, which changes spin, 20,000 times too fast. Its 20 activation energies are off by 7 kJ/mol (42%), which missed. In that order CCSD(T), which lacks that Ti case, is off by 6%, 16%, elevenfold, eightfold and 21%. Four more cases have no calculated rate. Nearly all the rates are of silanes and germanes, and none is of Mo, W, Ru, Rh or Ir, nor of an exchange between centres, a silylation, an addition to an oxo or a transfer of O."], "members": [{"member": "AlH(CH3)2 + CH3CH2OH → Al(CH3CH2O)(CH3)2 + H2", "note": "Its own record has doubts.", "ωB97M-V": -36.2, "PW6B95-D3(BJ)": -37.1, "PBE0-D3(BJ)": -44.3, "r²SCAN-D4": -56.9}, {"member": "GeH4 + CH3CH2OH → GeH3OCH2CH3 + H2", "ωB97M-V": 174.4, "PW6B95-D3(BJ)": 174.4, "PBE0-D3(BJ)": 165.2, "r²SCAN-D4": 158.4}, {"member": "MoH2Cp2 + CH3CH2OH → MoH(CH3CH2O)Cp2 + H2 (Cp is cyclopentadienyl, C5H5)", "ωB97M-V": 229.2, "PW6B95-D3(BJ)": 219.1, "PBE0-D3(BJ)": 219.0, "r²SCAN-D4": 199.0}, {"member": "SiH(CH3)3 + CH3CH2OH → Si(CH3)3(OCH2CH3) + H2", "ωB97M-V": 136.8, "PW6B95-D3(BJ)": 139.9, "PBE0-D3(BJ)": 132.3, "r²SCAN-D4": 126.2}, {"member": "SiH2Cl2 + CH3CH2OH → SiHCl2OCH2CH3 + H2", "ωB97M-V": 103.0, "PW6B95-D3(BJ)": 102.1, "PBE0-D3(BJ)": 95.8, "r²SCAN-D4": 89.8}, {"member": "SiH2I2 + CH3CH2OH → SiHI2OCH2CH3 + H2", "ωB97M-V": 106.6, "PW6B95-D3(BJ)": 104.6, "PBE0-D3(BJ)": 98.5, "r²SCAN-D4": 94.7}, {"member": "SiH3N(CH3)2 + CH3CH2OH → SiH2(N(CH3)2)(OCH2CH3) + H2", "ωB97M-V": 107.1, "PW6B95-D3(BJ)": 106.2, "PBE0-D3(BJ)": 98.9, "r²SCAN-D4": 92.7}, {"member": "SiHCl3 + CH3CH2OH → SiCl3OCH2CH3 + H2", "ωB97M-V": 108.7, "PW6B95-D3(BJ)": 107.6, "PBE0-D3(BJ)": 101.1, "r²SCAN-D4": 95.5}, {"member": "TaH3Cp2 + CH3CH2OH → TaH2(CH3CH2O)Cp2 + H2 (Cp is cyclopentadienyl, C5H5)", "ωB97M-V": 123.5, "PW6B95-D3(BJ)": 112.9, "PBE0-D3(BJ)": 124.4, "r²SCAN-D4": 106.5}, {"member": "WH2Cp2 + CH3CH2OH → WH(CH3CH2O)Cp2 + H2 (Cp is cyclopentadienyl, C5H5)", "ωB97M-V": 227.7, "PW6B95-D3(BJ)": 220.4, "PBE0-D3(BJ)": 219.2, "r²SCAN-D4": 201.7}], "agreement": {"margin": 4.0, "all methods": {"on_each_member's_sign": {"agree": 10, "disagree": 0}, "on_each_pair's_order": {"agree": 39, "disagree": 0, "too_close_to_tell": 6}}, "PW6B95-D3(BJ) against ωB97M-V": {"on_each_member's_sign": {"agree": 10, "disagree": 0}, "on_each_pair's_order": {"agree": 40, "disagree": 0, "too_close_to_tell": 5}, "mean_difference": -3.07, "mean_absolute_difference_as_percent_of_the_mean_size": 2.7, "mean_absolute_difference_in_changes_between_members_as_percent_of_their_mean_size": 6.2}, "PBE0-D3(BJ) against ωB97M-V": {"on_each_member's_sign": {"agree": 10, "disagree": 0}, "on_each_pair's_order": {"agree": 39, "disagree": 0, "too_close_to_tell": 6}, "mean_difference": -7.07, "mean_absolute_difference_as_percent_of_the_mean_size": 5.4, "mean_absolute_difference_in_changes_between_members_as_percent_of_their_mean_size": 3.8}, "r²SCAN-D4 against ωB97M-V": {"on_each_member's_sign": {"agree": 10, "disagree": 0}, "on_each_pair's_order": {"agree": 39, "disagree": 0, "too_close_to_tell": 6}, "mean_difference": -17.3, "mean_absolute_difference_as_percent_of_the_mean_size": 12.8, "mean_absolute_difference_in_changes_between_members_as_percent_of_their_mean_size": 8.8}}}]}